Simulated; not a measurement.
{"material": "P6₃/mmc Tc(0001) on R3m GeTe(11-20)", "family": "metals on semiconductors and insulators", "design": {"substrate": "GeTe", "film": "Tc", "fit": 1}, "method": "One abrupt interface between two stoichiometric slabs in vacuum, at 0 K, with the film strained to the substrate. Indices are on the axes of each space group's standard setting. Each crystal was relaxed beforehand in r²SCAN+rVV10 in VASP. The learned potential PET-MAD ranked its faces and endings, and with D3 chose the arrangement, and but for magnetic metals and some other magnets set the film's thinning and inner displacements and each slab's far face, which DFT holds as they are. r²SCAN+rVV10 in our DFT code (PAW, 480 eV, dipole correction) relaxed up to 6 Å on each side of the interface, and the same atoms of each slab alone, for up to three pairs of endings. The values are those of the pair with the highest work of separation less the cost of its two cuts, which is the potential's. Band edges are those of the unstrained bulk crystals in HSE06, plus any spin–orbit shift, lined up by the atoms' potentials in each slab's middle, and followed to the interface along any field there. The spin–orbit shifts of GeTe are HSE06's own, on that build. They're how far the whole zone's edges move, against the mean potential, when the coupling is turned on.", "check_against_measurements": {"summary": "The barriers were compared with published measurements on 249 pairs, whatever face was measured and with a pair's two barriers related by its measured gap, and were 0.45 eV off for electrons and 0.53 for holes (root mean square), with the largest misses on wide gaps. Their differences between two substrates under one metal beat predicting none, though for electrons only narrowly without the gaps of over 5 eV, but those between two metals on one substrate didn't: they were 0.44 eV off against 0.38, though 70% of those measured at 0.2 eV or more had the right sign. The works were compared with those of 62 pairs, mostly from liquid drops on ceramics or glass and then raised by 28% (the median by which the solid metals' calculated surface energies exceed their liquids' measured surface tensions), and were 0.76 J/m² too high on average, most of all on nitrides, SiC and diamond, and their differences were worse than predicting none (1.04 against 0.54 J/m²). The dipole is unchecked. Where two metals' barriers were calculated to differ by 0.65 eV or more, the measured difference was typically a third of that, so a ranking of metals is the calculation's, and may not hold in real contacts. The 25 electron barriers that were calculated at 0.6 eV or less, with 1.5 eV or more for holes, were 0.5 eV too low on average. About a fifth of the library was added after this comparison: most of its magnets, ordered alloys and semimetals, every crystal of over 24 atoms, and those with Pr, Nd or a noble gas. Eleven electron barriers with those metals, seven of them Cr's, were then 0.77 eV off, or 0.43 without Cr on BN, which was 2.2 eV too low. Three more were stopped unfinished.", "properties": {"electron barrier": {"bar": "missed, with an error in a change of substrate of 0.63 eV, against a bar of 0.40 and 1.31 for predicting no change", "least_change_taken_as_resolved": "0.65 eV"}, "hole barrier": {"bar": "missed, with an error in a change of substrate of 0.80 eV, against a bar of 0.40 and 1.71 for predicting no change", "least_change_taken_as_resolved": "0.8 eV"}}, "failed": {"a barrier's change between two metals on one substrate": "an error of 0.44 eV, against a bar of 0.40 and 0.38 for predicting no change", "work of separation": "an error in a change of 1.04 J/m², against a bar of 0.45 and 0.54 for predicting no change"}}, "known_limit": "Against measurements of liquid metals on crystals with a gap, this method's works of separation did worse than predicting no change. They are those of ideal, clean faces, and can be many times the measured ones, above all on diamond, SiC and nitrides. Our DFT code often warns that a k-mesh, which is shifted off Γ, lacks the crystal's symmetry. For 107 bulk crystals with that warning, the HSE06 gaps were within 0.1 eV of VASP's. Its effect on the slabs is untested.", "warnings": ["Nothing tests how far the two crystals would react in time, or whether this interface could be grown. Other faces, endings or oxygen contents can give very different values."], "caution": "Some of these results are doubtful; see the notes after them.", "substrate": {"formula": "GeTe", "space_group": "R3m", "lattice_lengths_A": [4.177, 4.177, 10.751], "face": "(11-20)", "cells_in_the_ending": 1, "outer_planes_before_relaxing": "GeTe, GeTe at 2.1 Å", "on_the_relaxed_bare_face": "each element's outermost atom lies at a depth of 0.0 Å for Te and 0.2 Å for Ge", "hse06_gap_eV": 0.6, "r2scan_rvv10_gap_without_spin_orbit_coupling_eV": 0.55, "spin_orbit_coupling_included": true, "bare_ionisation_energy_eV": 4.66, "bare_electron_affinity_eV": 4.06}, "film": {"formula": "Tc", "space_group": "P6_3/mmc", "lattice_lengths_A": [2.733, 2.733, 4.377], "face": "(0001)", "cells_in_the_ending": 1, "outer_planes_before_relaxing": "Tc, Tc at 2.2 Å", "note": "The lattice lengths are the unstrained crystal's, and the bare levels the strained film's.", "bare_work_function_eV": 4.64}, "fit": "15 cells of Tc(0001) on 4 of GeTe(11-20), with [5-4-10] along [1-102], in 103.7 Å² and 178 atoms; the film is strained by +4.9% and +1.9% in the plane and −2.0% along its normal", "values": {"electron_barrier_eV": 0.32, "hole_barrier_eV": 0.28, "work_of_separation_J_per_m2": 2.56, "shortest_distance_across_A": 2.43, "interface_dipole_eV": 0.26}, "standard_errors": {}, "definitions": {"electron_barrier_eV": "The substrate's conduction edge less the Fermi level.", "hole_barrier_eV": "The Fermi level less the substrate's valence edge.", "work_of_separation_J_per_m2": "The energy to part the interface into two relaxed slabs, with the film still strained.", "shortest_distance_across_A": "The shortest distance between an atom of the substrate and one of the film.", "interface_dipole_eV": "How far joining raises the film's levels against the substrate's, from where a common vacuum level puts them."}, "search": ["the learned potential PET-MAD, with D3's dispersion, relaxed 32 placings, and has a work of separation of 2.63 J/m² for this one", "GeTe ends, before relaxing and in one cell of its face, in GeTe, GeTe at 2.1 Å", "Tc ends, before relaxing and in one cell of its face, in Tc, Tc at 2.2 Å"], "other_endings": [], "bonding": "shortest distance across 2.43 Å (Tc–Ge, the film's atom first); contacts within 1.17 times their covalent radii and 0.7 Å of both atoms' shortest: Tc–Ge 11.6 per nm² at 2.43–2.63 Å, Tc–Te 11.6 per nm² at 2.65–2.93 Å", "structure": {"cell_A": [[4.6, 6.002, 0.0], [-12.678, 6.002, 0.0], [0.0, 0.0, 48.0]], "symbols": "Ge Te Ge Te Ge Te Ge Te Ge Te Ge Te Ge Te Ge Te Ge Te Ge Te Ge Te Ge Te Ge Te Ge Te Ge Te Ge Te Ge Te Ge Te Ge Te Ge Te Ge Te Ge Te Ge Te Ge Te Ge Te Ge Te Ge Te Ge Te Ge Te Ge Te Ge Te Ge Te Ge Te Ge Te Ge Te Ge Te Ge Te Ge Te Ge Te Ge Te Ge Te Ge Te Ge Te Ge Te Tc Tc Tc Tc Tc Tc Tc Tc Tc Tc Tc Tc Tc Tc Tc Tc Tc Tc Tc Tc Tc Tc Tc Tc Tc Tc Tc Tc Tc Tc Tc Tc Tc Tc Tc Tc Tc Tc Tc Tc Tc Tc Tc Tc Tc Tc Tc Tc Tc Tc Tc Tc Tc Tc Tc Tc Tc Tc Tc Tc Tc Tc Tc Tc Tc Tc Tc Tc Tc Tc Tc Tc Tc Tc Tc Tc Tc Tc Tc Tc Tc Tc Tc Tc Tc Tc Tc Tc Tc Tc", "substrate_atoms": 88, "positions_from_the_learned_potential_A": [[-8.66, 6.07, 7.39], [-4.25, 8.76, 7.12], [-6.28, 8.94, 9.0], [-10.87, 5.78, 9.2], [-8.44, 6.08, 11.47], [-4.22, 8.8, 11.39], [-6.08, 8.99, 13.45], [-10.83, 5.79, 13.45], [-8.38, 5.99, 15.54], [-4.21, 8.8, 15.54], [-6.08, 8.99, 17.63], [-10.83, 5.79, 17.63], [-8.38, 5.99, 19.72], [-4.21, 8.8, 19.72], [-6.08, 8.99, 21.81], [-10.83, 5.79, 21.81], [-8.44, 5.95, 23.9], [-4.17, 8.81, 23.96], [-6.1, 8.98, 26.0], [-10.76, 5.78, 25.92], [-6.63, 6.22, 28.43], [-3.82, 9.44, 28.17], [-4.34, 6.07, 7.39], [-4.53, 2.76, 7.12], [-1.96, 8.94, 9.0], [-6.56, 5.78, 9.2], [-4.13, 6.08, 11.47], [-4.5, 2.79, 11.39], [-1.76, 8.99, 13.45], [-6.51, 5.79, 13.45], [-4.06, 5.99, 15.54], [-4.49, 2.79, 15.54], [-1.76, 8.99, 17.63], [-6.51, 5.79, 17.63], [-4.06, 5.99, 19.72], [-4.49, 2.79, 19.72], [-1.76, 8.99, 21.81], [-6.51, 5.79, 21.81], [-4.07, 5.96, 23.96], [-4.45, 2.8, 23.89], [-1.83, 8.96, 25.92], [-6.4, 5.77, 25.84], [-3.43, 6.35, 28.48], [-4.41, 2.65, 28.05], [4.3, 6.07, 7.39], [-8.57, 8.76, 7.12], [2.08, 2.94, 9.0], [2.08, 5.78, 9.2], [-0.09, 0.08, 11.47], [-8.54, 8.8, 11.39], [2.28, 2.99, 13.45], [2.13, 5.79, 13.45], [4.58, 5.99, 15.54], [-8.53, 8.8, 15.54], [2.28, 2.99, 17.63], [2.13, 5.79, 17.63], [4.58, 5.99, 19.72], [-8.53, 8.8, 19.72], [2.28, 2.99, 21.81], [2.13, 5.79, 21.81], [4.51, 5.98, 23.93], [-8.5, 8.78, 24.03], [2.12, 2.94, 25.94], [2.13, 5.75, 26.03], [-11.42, 5.86, 28.51], [-8.58, 8.97, 28.17], [-0.02, 6.07, 7.39], [-0.21, 2.76, 7.12], [-2.24, 2.94, 9.0], [-2.24, 5.78, 9.2], [0.19, 6.08, 11.47], [-0.18, 2.79, 11.39], [-2.04, 2.99, 13.45], [-2.19, 5.79, 13.45], [0.26, 5.99, 15.54], [-0.17, 2.79, 15.54], [-2.04, 2.99, 17.63], [-2.19, 5.79, 17.63], [0.26, 5.99, 19.72], [-0.17, 2.79, 19.72], [-2.04, 2.99, 21.81], [-2.19, 5.79, 21.81], [0.2, 5.96, 23.97], [-0.17, 2.78, 23.95], [-2.32, 2.96, 25.9], [-2.21, 5.79, 26.06], [0.9, 5.57, 28.43], [-0.57, 2.59, 28.13], [-10.93, 7.46, 40.88], [0.14, 1.28, 38.86], [-10.93, 7.44, 36.69], [0.13, 1.29, 34.59], [-10.96, 7.46, 32.42], [0.12, 1.26, 30.32], [-0.79, 2.65, 40.88], [-2.4, 2.48, 38.86], [-0.79, 2.64, 36.69], [-2.41, 2.47, 34.58], [-0.81, 2.66, 32.36], [-2.42, 2.51, 30.16], [1.59, 4.26, 40.88], [-0.02, 4.08, 38.86], [1.59, 4.24, 36.69], [-0.03, 4.08, 34.57], [1.58, 4.26, 32.4], [-0.01, 4.09, 30.28], [3.97, 5.86, 40.88], [2.36, 5.68, 38.86], [3.97, 5.84, 36.69], [2.33, 5.69, 34.58], [4.02, 5.85, 32.45], [2.43, 5.68, 30.42], [-3.33, 3.86, 40.88], [-4.94, 3.68, 38.86], [-3.32, 3.84, 36.69], [-4.94, 3.68, 34.58], [-3.34, 3.8, 32.41], [-4.95, 3.7, 30.42], [-0.95, 5.46, 40.88], [-2.56, 5.28, 38.86], [-0.94, 5.44, 36.69], [-2.56, 5.27, 34.57], [-0.88, 5.49, 32.4], [-2.46, 5.17, 30.42], [1.43, 7.06, 40.88], [-0.18, 6.88, 38.86], [1.43, 7.04, 36.69], [-0.17, 6.89, 34.59], [1.43, 7.07, 32.32], [-0.19, 6.96, 30.25], [-5.86, 5.06, 40.88], [-7.47, 4.88, 38.86], [-5.86, 5.04, 36.69], [-7.48, 4.87, 34.6], [-5.87, 5.07, 32.43], [-7.51, 4.83, 30.34], [-3.48, 6.66, 40.88], [-5.09, 6.48, 38.86], [-3.48, 6.64, 36.69], [-5.09, 6.49, 34.59], [-3.45, 6.64, 32.39], [-5.09, 6.48, 30.38], [-1.1, 8.26, 40.88], [-2.71, 8.08, 38.86], [-1.1, 8.24, 36.69], [-2.72, 8.08, 34.59], [-1.11, 8.24, 32.39], [-2.72, 8.07, 30.28], [-8.4, 6.26, 40.88], [-10.01, 6.08, 38.86], [-8.39, 6.24, 36.69], [-10.02, 6.09, 34.59], [-8.33, 6.24, 32.44], [-9.95, 6.11, 30.47], [-6.02, 7.86, 40.88], [-7.63, 7.68, 38.86], [-6.02, 7.84, 36.69], [-7.63, 7.68, 34.6], [-6.03, 7.83, 32.41], [-7.64, 7.63, 30.29], [-3.64, 9.46, 40.88], [-5.25, 9.28, 38.86], [-3.64, 9.44, 36.69], [-5.26, 9.29, 34.58], [-3.66, 9.41, 32.41], [-5.29, 9.28, 30.4], [-8.55, 9.06, 40.88], [-10.16, 8.88, 38.86], [-8.55, 9.04, 36.69], [-10.17, 8.89, 34.58], [-8.57, 9.02, 32.41], [-10.16, 8.89, 30.36], [-6.17, 10.66, 40.88], [-7.79, 10.48, 38.86], [-6.17, 10.64, 36.69], [-7.8, 10.48, 34.59], [-6.19, 10.66, 32.43], [-7.83, 10.45, 30.31]], "relaxed_positions_A": [[-8.66, 6.07, 7.39], [-4.25, 8.76, 7.12], [-6.28, 8.94, 9.0], [-10.87, 5.78, 9.2], [-8.44, 6.08, 11.47], [-4.22, 8.8, 11.39], [-6.08, 8.99, 13.45], [-10.83, 5.79, 13.45], [-8.38, 5.99, 15.54], [-4.21, 8.8, 15.54], [-6.08, 8.99, 17.63], [-10.83, 5.79, 17.63], [-8.38, 5.99, 19.72], [-4.21, 8.8, 19.72], [-6.08, 8.99, 21.81], [-10.83, 5.79, 21.81], [-8.41, 5.96, 23.92], [-4.2, 8.81, 23.93], [-6.13, 9.02, 25.98], [-10.84, 5.79, 25.89], [-6.63, 6.22, 28.51], [-3.88, 9.4, 28.18], [-4.34, 6.07, 7.39], [-4.53, 2.76, 7.12], [-1.96, 8.94, 9.0], [-6.56, 5.78, 9.2], [-4.13, 6.08, 11.47], [-4.5, 2.79, 11.39], [-1.76, 8.99, 13.45], [-6.51, 5.79, 13.45], [-4.06, 5.99, 15.54], [-4.49, 2.79, 15.54], [-1.76, 8.99, 17.63], [-6.51, 5.79, 17.63], [-4.06, 5.99, 19.72], [-4.49, 2.79, 19.72], [-1.76, 8.99, 21.81], [-6.51, 5.79, 21.81], [-4.04, 5.96, 23.95], [-4.47, 2.78, 23.9], [-1.82, 8.96, 25.98], [-6.38, 5.78, 25.88], [-3.55, 6.29, 28.52], [-4.45, 2.55, 28.1], [4.3, 6.07, 7.39], [-8.57, 8.76, 7.12], [2.08, 2.94, 9.0], [2.08, 5.78, 9.2], [-0.09, 0.08, 11.47], [-8.54, 8.8, 11.39], [2.28, 2.99, 13.45], [2.13, 5.79, 13.45], [4.58, 5.99, 15.54], [-8.53, 8.8, 15.54], [2.28, 2.99, 17.63], [2.13, 5.79, 17.63], [4.58, 5.99, 19.72], [-8.53, 8.8, 19.72], [2.28, 2.99, 21.81], [2.13, 5.79, 21.81], [4.48, 5.98, 23.87], [-8.5, 8.8, 23.99], [2.17, 2.98, 25.95], [2.09, 5.75, 25.94], [-11.44, 5.9, 28.52], [-8.57, 9.02, 28.18], [-0.02, 6.07, 7.39], [-0.21, 2.76, 7.12], [-2.24, 2.94, 9.0], [-2.24, 5.78, 9.2], [0.19, 6.08, 11.47], [-0.18, 2.79, 11.39], [-2.04, 2.99, 13.45], [-2.19, 5.79, 13.45], [0.26, 5.99, 15.54], [-0.17, 2.79, 15.54], [-2.04, 2.99, 17.63], [-2.19, 5.79, 17.63], [0.26, 5.99, 19.72], [-0.17, 2.79, 19.72], [-2.04, 2.99, 21.81], [-2.19, 5.79, 21.81], [0.15, 5.94, 23.94], [-0.16, 2.8, 23.93], [-2.24, 3.0, 25.91], [-2.16, 5.81, 25.96], [0.96, 5.62, 28.48], [-0.54, 2.64, 28.18], [-10.93, 7.44, 40.88], [0.13, 1.27, 38.86], [-10.93, 7.43, 36.7], [0.11, 1.28, 34.63], [-10.89, 7.44, 32.45], [0.17, 1.28, 30.38], [-0.79, 2.64, 40.88], [-2.4, 2.47, 38.86], [-0.79, 2.63, 36.7], [-2.4, 2.44, 34.63], [-0.75, 2.65, 32.37], [-2.47, 2.51, 30.25], [1.59, 4.24, 40.88], [-0.02, 4.07, 38.86], [1.59, 4.23, 36.7], [-0.04, 4.05, 34.63], [1.61, 4.25, 32.43], [0.01, 4.14, 30.32], [3.97, 5.84, 40.88], [2.35, 5.67, 38.86], [3.97, 5.83, 36.7], [2.35, 5.66, 34.63], [4.02, 5.84, 32.45], [2.4, 5.67, 30.43], [-3.33, 3.84, 40.88], [-4.94, 3.67, 38.86], [-3.33, 3.83, 36.7], [-4.94, 3.66, 34.62], [-3.32, 3.8, 32.42], [-4.93, 3.68, 30.45], [-0.95, 5.44, 40.88], [-2.56, 5.27, 38.86], [-0.95, 5.43, 36.7], [-2.57, 5.26, 34.62], [-0.89, 5.44, 32.45], [-2.5, 5.2, 30.44], [1.43, 7.04, 40.88], [-0.18, 6.87, 38.86], [1.43, 7.03, 36.7], [-0.17, 6.86, 34.63], [1.47, 7.05, 32.36], [-0.22, 6.93, 30.35], [-5.86, 5.04, 40.88], [-7.47, 4.87, 38.86], [-5.86, 5.03, 36.7], [-7.5, 4.85, 34.65], [-5.86, 5.01, 32.47], [-7.53, 4.84, 30.35], [-3.48, 6.64, 40.88], [-5.1, 6.47, 38.86], [-3.48, 6.63, 36.7], [-5.08, 6.46, 34.64], [-3.42, 6.63, 32.41], [-5.13, 6.48, 30.47], [-1.11, 8.24, 40.88], [-2.72, 8.07, 38.86], [-1.1, 8.23, 36.7], [-2.71, 8.06, 34.64], [-1.05, 8.23, 32.41], [-2.76, 8.05, 30.32], [-8.4, 6.24, 40.88], [-10.01, 6.07, 38.86], [-8.4, 6.23, 36.7], [-10.0, 6.07, 34.64], [-8.33, 6.23, 32.43], [-9.99, 6.08, 30.46], [-6.02, 7.84, 40.88], [-7.63, 7.67, 38.86], [-6.02, 7.83, 36.7], [-7.65, 7.67, 34.64], [-6.01, 7.84, 32.48], [-7.63, 7.65, 30.33], [-3.64, 9.44, 40.88], [-5.25, 9.27, 38.86], [-3.64, 9.43, 36.7], [-5.27, 9.27, 34.62], [-3.61, 9.4, 32.41], [-5.3, 9.27, 30.47], [-8.56, 9.04, 40.88], [-10.17, 8.87, 38.86], [-8.55, 9.03, 36.7], [-10.18, 8.87, 34.63], [-8.53, 9.03, 32.41], [-10.15, 8.9, 30.44], [-6.18, 10.64, 40.88], [-7.79, 10.47, 38.86], [-6.18, 10.63, 36.7], [-7.81, 10.46, 34.65], [-6.14, 10.65, 32.45], [-7.8, 10.48, 30.34]], "largest_force_eV_per_A": 0.043}, "notes_on_the_results": {"warnings": ["The joined cell has rearranged, moving an atom of Ge in GeTe by 1.8 Å, and another search could end elsewhere.", "The comparison with measurements had no search of the whole zone, and took every spin–orbit shift from r²SCAN, so it doesn't test how the edges of GeTe are found here."]}, "run_times": ["structure search with the learned potential PET-MAD and D3 (178 atoms): 326 s on 16 vCPUs (AMD EPYC).", "r²SCAN+rVV10 potentials and edges of a bulk crystal in our DFT code (2 atoms): 11 s on 16 vCPUs (AMD EPYC).", "HSE06 band edges of a bulk crystal in our DFT code (2 atoms): 11 s on 16 vCPUs (AMD EPYC).", "r²SCAN+rVV10 relaxation of a slab in our DFT code, 3 runs (88 to 178 atoms): 78 to 2,716 s each on 16 vCPUs (AMD EPYC, Intel Xeon).", "r²SCAN+rVV10 single point of a slab in our DFT code, 3 runs (88 to 178 atoms): 26 to 567 s each on 16 vCPUs (AMD EPYC).", "HSE06 band edges of GeTe, at listed points and over the zone, in our DFT code (2 atoms): 11 s on 16 vCPUs (AMD EPYC).", "HSE06 band edges of GeTe over the zone, without and with spin–orbit coupling, each started from r²SCAN, in our DFT code (2 atoms): 110 s on 16 vCPUs (Intel Xeon)."]}